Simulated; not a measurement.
{"property": "binding of a point defect to a dislocation", "host": "W", "host_structure": "bcc", "dislocation": "1/2⟨111⟩ 71° mixed dislocation", "burgers_vector": "1/2⟨111⟩, 2.73 Å long", "line": "⟨111⟩", "glide_plane": "{110}", "defect": "Sb in place of W", "series": ["Substitutes for W, and its vacancy, at the 1/2⟨111⟩ 71° mixed dislocation in W, by defect", "Sb in place of W at the dislocations of W, by dislocation", "Substitutional Sb at the 1/2⟨111⟩ 71° mixed dislocation in bcc elements, by host"], "definition": "The defect's energy in the perfect crystal less that at its best place found at the core, each over the same cell without it, so that a positive value means attraction. The defect is defined by the atoms added and removed, and may take any shape.", "cell": "A periodic cell of 609 atoms, 8.2 Å long along the line, has two straight dislocations of opposite sign. Each lies 22 Å from the nearest other, and the cell was strained to cancel its mean normal stresses across the line, which leaves shear stresses of up to 0.9 GPa. One dislocation takes the defect.", "method": "Plane-wave PAW DFT in our DFT code, at 0 K, with no vibrations or spin–orbit coupling. Every run has a cutoff of 330 eV (the middle of its fade, and below the program's default for many elements), with our DFT code's larger frozen core for W, and Gaussian smearing of 0.25 eV. PBEsol relaxed the structures, at its own lattice. The values in r²SCAN and RPBE are single points on those, scaled to each one's own volume. Each supercell's energy follows our DFT code's search for lower electronic states, magnetic ones included. The reference is a perfect supercell of 216 atoms with the same length along the line. Forces are under 0.02 eV/Å, with the atoms over 11 Å across the line from the defect held, on a 1×1×2 k-mesh that is shifted by a quarter step. Half-shifted meshes of 2×2×8 and 3×3×8 in the two cells, run from the same moments with no new search, change PBEsol's binding by -0.08 eV, which is added to each method's value. They also decide between places within 0.08 eV.", "search": "At the core the learned potential PET-MAD made 31 relaxations, from unlike sites and from random leaps. DFT relaxed 4 structures: the lowest of those and some sites picked for their strain or bonding. The perfect crystal was searched likewise, with 1 in DFT.", "known_errors": "This kind of calculation narrowly missed its check against measurements. r²SCAN gave 9 of 13 bindings within a factor of 1.5 (median error 18%), while H in Al, N in Fe, O in Ta and Ag in Al were 36 to 70% too weak. Differences between like cases had 13 of 16 signs right, but a median error of 53%, where 50% was allowed. That covers only the hosts Al, Fe, Ni, Cu, Ag, Ta and W. In a test with embedded-atom potentials, this cell bound a vacancy 9% more strongly in W and 9% more strongly in Fe than a cell over twice as wide. In 5 DFT repeats, a line at least half as long again changed the binding by 0.015 eV (3%) on average. In 11 random cases, a search twice as wide and from another seed changed none by over 0.03 eV (3%). On nine bindings in Al, Cu, Mo and W, eight of them in smaller cells, r²SCAN in VASP differed by 0.012 eV (2%) on average, and by at most 0.035 eV (9%). On 27 in Al, Nb and Ta it differed by 0.029 eV (4%) on average, and most for Fe, whose moments differed too: by 0.12 eV (14%) in Ta, and by 0.23 eV in Nb, where our DFT code found no binding. In 58 tests of r²SCAN, PBEsol and RPBE on small cells, these settings gave forces within 0.5% of those at 600 eV with the default cores.", "binding_energy_eV": {"PBEsol": 1.47, "r²SCAN": 1.52, "RPBE": 1.49}, "agreement": "All find attraction. They span 0.05 eV, or 3% of their mean size.", "by_place": {"about": "PBEsol's binding at each unlike place that it relaxed, on the relaxations' mesh, plus the finer meshes' change of the best place's binding. So the other rows can be 0.1 eV off.", "columns": ["x from the core's middle (Å)", "y", "the clean site's volume (% over the crystal's)", "nearest atoms", "binding (eV)"], "rows": [[-1.3, 1.9, 13.0, "11 W at 2.73–3.30 Å", 1.47], [1.2, -0.4, -2.9, "11 W at 2.56–3.17 Å", 0.53], [-16.2, 0.2, -0.1, "14 W at 2.78–3.17 Å", 0.01, "between the dislocations"], [0.0, -2.7, -5.1, "14 W at 2.66–3.12 Å", -0.2]]}, "structures_in_PBEsol": {"about": "Of the main states. Atoms are given in Å from the guest, with z along the line, and at the core y normal to {110}. The crystal's nearest neighbours are 2.73 Å apart. A Löwdin charge depends on its basis, and suits only a comparison of the two places.", "clean_core": {"atoms_unlike_the_crystal's_by_common_neighbour_analysis_in_2.73_ang_of_line": {"other": 4}}, "at_the_core": {"ang_from_the_core's_middle": 2.3, "side": "away from the extra half-plane (stretched)", "clean_site's_Voronoi_volume_percent_over_the_crystal's": 13.0, "nearest_atoms": "11 W at 2.73–3.30 Å", "ang_off_its_site": 0.29, "host_atoms_that_moved_over_0.3_bonds": 0, "Lowdin_charge_e": 0.05, "moment_added_to_the_cell_muB": 0.0, "atoms": ["Sb 0.00 0.00 0.00", "W 1.47 2.14 -0.84", "W 0.12 -2.43 -1.28", "W -0.27 0.00 2.75", "W -1.48 2.19 0.92", "W 0.14 -2.40 1.44", "W -0.29 -0.05 -2.81", "W 1.40 2.08 1.95", "W -1.47 2.16 -1.83", "W -3.08 0.06 -1.05", "W -2.26 -2.29 0.61", "W 3.08 -0.02 1.18", "W 3.08 -0.02 -1.57", "W 2.48 -2.40 -0.41", "W -3.07 0.07 1.69", "W -2.25 -2.28 -2.13"]}, "in_the_perfect_crystal": {"nearest_atoms": "14 W at 2.78–3.16 Å", "ang_off_its_site": 0.0, "host_atoms_that_moved_over_0.3_bonds": 0, "Lowdin_charge_e": 0.13, "moment_added_to_the_cell_muB": 0.0, "atoms": ["Sb 0.00 0.00 0.00", "W 0.00 0.00 -2.78", "W 0.00 0.00 2.78", "W 2.63 0.00 0.93", "W -2.63 0.00 -0.93", "W -1.31 -2.28 0.93", "W 1.31 -2.28 -0.93", "W 1.32 2.28 -0.93", "W -1.31 2.28 0.93", "W -1.29 -2.24 -1.83", "W 2.58 0.00 -1.83", "W -1.29 2.24 -1.83", "W 1.29 2.24 1.83", "W 1.29 -2.24 1.83", "W -2.58 0.00 1.83"]}}, "run_times": ["PBEsol relaxation of the host alone in the dipole's cell, with a search for lower electronic states, in our DFT code (609 atoms): 134 s on one H200.", "a search of a defect's sites and shapes, with the learned potential PET-MAD, 2 runs (216 to 609 atoms): 67 to 177 s each on 16 vCPUs (AMD EPYC).", "PBEsol relaxation of the defect in the dipole's cell, with a search for lower electronic states, in our DFT code, 4 runs (609 atoms): 122 to 131 s each on one H100.", "PBEsol single point of the host alone in the dipole's cell, on a finer mesh, in our DFT code (609 atoms): 82 s on one H100.", "PBEsol single point of the defect in the dipole's cell, on a finer mesh, in our DFT code (609 atoms): 90 s on one H100.", "r²SCAN single point of the defect in the dipole's cell, with a search for lower electronic states, in our DFT code (609 atoms): 189 s on one H100.", "r²SCAN single point of the host alone in the dipole's cell, with a search for lower electronic states, in our DFT code (609 atoms): 190 s on one H200.", "RPBE single point of the defect in the dipole's cell, with a search for lower electronic states, in our DFT code (609 atoms): 112 s on one H100.", "RPBE single point of the host alone in the dipole's cell, with a search for lower electronic states, in our DFT code (609 atoms): 99 s on one H100.", "PBEsol relaxation of the host alone in the perfect supercell, with a search for lower electronic states, in our DFT code (216 atoms): 1,036 s on 8 vCPUs (AMD EPYC).", "PBEsol relaxation of the defect in the perfect supercell, with a search for lower electronic states, in our DFT code (216 atoms): 22 s on one H100.", "PBEsol single point of the host alone in the perfect supercell, on a finer mesh, in our DFT code (216 atoms): 25 s on one H200.", "PBEsol single point of the defect in the perfect supercell, on a finer mesh, in our DFT code (216 atoms): 29 s on one H100.", "r²SCAN single point of the defect in the perfect supercell, with a search for lower electronic states, in our DFT code (216 atoms): 30 s on one H100.", "r²SCAN single point of the host alone in the perfect supercell, with a search for lower electronic states, in our DFT code (216 atoms): 1,299 s on 8 vCPUs (AMD EPYC).", "RPBE single point of the defect in the perfect supercell, with a search for lower electronic states, in our DFT code (216 atoms): 23 s on one H100.", "RPBE single point of the host alone in the perfect supercell, with a search for lower electronic states, in our DFT code (216 atoms): 767 s on 8 vCPUs (AMD EPYC)."]}